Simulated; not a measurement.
{"series": "Adsorption of WF6 on the H-ended close-packed faces of group IV", "what_changes": "the crystal", "about": "These values are gathered from the members' own records, and the series may have further members that aren't given here. A pair of members is compared in the methods that have both. The methods disagree on it if two put it in opposite orders, each by more than any stated margin, and it's otherwise too close to tell if one is within that margin. Signs are counted likewise. A percentage is null where the mean size is within the margin. Agreement between methods doesn't show that they're right.", "quantities": [{"quantity": "adsorption energy, in eV", "methods_and_checks": ["Plane-wave PAW DFT, with one adsorbate in a periodic slab's cell. A learned potential proposed the poses, r²SCAN+rVV10 relaxed the best, and the other functionals took its lowest structure, which they relaxed again on metals and left as it was elsewhere, so another form may be lower in them. Each value is for the lowest structure found in which the adsorbate stays whole, counted from the clean slab and the free adsorbate, and is negative for binding. A member that reacted in every start, or in effect in its lowest structure, is missing. Reactions weren't searched for and no barrier was calculated, so a member with no remark on a lower product may be only metastable too. Members can also differ in their cell, as each one's coverage shows, and unlike surfaces in their slab's thickness and in how fully they're ended."], "members": [{"member": "diamond(111), with one H on each top C atom", "note": "1.1 per nm²; no bond to the surface; its class is unchecked against measurements; its own record has a doubt", "r²SCAN+rVV10": -0.45, "rev-vdW-DF2": -0.38, "RPBE-D3": -0.49, "HSE06-D3": -0.32}, {"member": "4H-SiC(000-1), with one H on each top C atom", "note": "1.0 per nm²; no bond to the surface; its class is unchecked against measurements; its own record has a doubt", "r²SCAN+rVV10": -0.41, "rev-vdW-DF2": -0.4, "RPBE-D3": -0.52, "HSE06-D3": -0.37}, {"member": "4H-SiC(0001), with one H on each top Si atom", "note": "1.0 per nm²; no bond to the surface; its class is unchecked against measurements", "r²SCAN+rVV10": -0.22, "rev-vdW-DF2": -0.18, "RPBE-D3": -0.25, "HSE06-D3": -0.32, "ωB97M-V": -0.24}, {"member": "Ge(111), with one H on each top Ge atom", "note": "0.8 per nm²; no bond to the surface; its class is unchecked against measurements; its own record has a doubt", "r²SCAN+rVV10": -0.25, "rev-vdW-DF2": -0.24, "RPBE-D3": -0.31, "HSE06-D3": -0.3}], "agreement": {"margin": 0.05, "all methods": {"on_each_member's_sign": {"agree": 4, "disagree": 0}, "on_each_pair's_order": {"agree": 1, "disagree": 0, "too_close_to_tell": 5}}, "rev-vdW-DF2 against r²SCAN+rVV10": {"on_each_member's_sign": {"agree": 4, "disagree": 0}, "on_each_pair's_order": {"agree": 4, "disagree": 0, "too_close_to_tell": 2}, "mean_difference": 0.0325, "mean_absolute_difference_as_percent_of_the_mean_size": 9.8, "mean_absolute_difference_in_changes_between_members_as_percent_of_their_mean_size": 24.7}, "RPBE-D3 against r²SCAN+rVV10": {"on_each_member's_sign": {"agree": 4, "disagree": 0}, "on_each_pair's_order": {"agree": 4, "disagree": 0, "too_close_to_tell": 2}, "mean_difference": -0.06, "mean_absolute_difference_as_percent_of_the_mean_size": 18.0, "mean_absolute_difference_in_changes_between_members_as_percent_of_their_mean_size": 30.6}, "HSE06-D3 against r²SCAN+rVV10": {"on_each_member's_sign": {"agree": 4, "disagree": 0}, "on_each_pair's_order": {"agree": 1, "disagree": 0, "too_close_to_tell": 5}, "mean_difference": 0.005, "mean_absolute_difference_as_percent_of_the_mean_size": 24.1, "mean_absolute_difference_in_changes_between_members_as_percent_of_their_mean_size": 91.8}}}]}